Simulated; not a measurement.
{"material": "Pca2₁ HfO₂(210) on Cmc2₁ Zn₂PN₃(100)", "family": "junctions of semiconductors and insulators", "design": {"substrate": "Zn2PN3", "film": "HfO2 Pca2_1", "fit": 1}, "method": "One abrupt interface between two stoichiometric slabs in vacuum, at 0 K, with the film strained to the substrate. Indices are on the axes of each space group's standard setting. Each crystal was relaxed beforehand in r²SCAN+rVV10 in VASP. The learned potential PET-MAD ranked its faces and endings, and with D3 chose the arrangement, and but for magnetic metals and some other magnets set the film's thinning and inner displacements and each slab's far face, which DFT holds as they are. r²SCAN+rVV10 in our DFT code (PAW, 480 eV, dipole correction) relaxed up to 6 Å on each side of the interface, and the same atoms of each slab alone, for up to three pairs of endings. The values are those of the pair with the highest work of separation less the cost of its two cuts, which is the potential's less what the bare slabs gain in DFT. Band edges are those of the unstrained bulk crystals in HSE06, plus any spin–orbit shift from r²SCAN in VASP, lined up by the atoms' potentials in each slab's middle, and followed to the interface along any field there.", "check_against_measurements": {"summary": "The valence offsets were compared with published measurements on 103 pairs, whatever face was measured, and the conduction offsets on 40, many of them derived from measured gaps. They were 0.91 and 0.93 eV off (root mean square). Half of the valence offsets were within 0.38 eV, but 19 missed by over 1 eV, and the worst by 3.9 eV. Sorted afterwards, those with a face that is said to be made neutral by a partly filled plane, or with a warning of a field, did no better than predicting no change, and those with a gap of over 6 eV were about 1.2 eV off. The work and the dipole are unchecked. About a fifth of the library was added after this comparison: most of its magnets, ordered alloys and semimetals, every crystal of over 24 atoms, and those with Pr, Nd or a noble gas.", "properties": {"valence offset": {"bar": "missed, with a mean error in a change of 0.92 eV, against a bar of 0.35 and 1.76 for predicting no change", "least_change_taken_as_resolved": "0.95 eV"}, "conduction offset": {"bar": "missed, with a mean error in a change of 0.70 eV, against a bar of 0.35 and 1.42 for predicting no change", "least_change_taken_as_resolved": "0.95 eV"}}}, "warnings": ["Nothing tests how far the two crystals would react in time, or whether this interface could be grown. Other faces, endings or oxygen contents can give very different values."], "substrate": {"formula": "Zn2PN3", "space_group": "Cmc2_1", "lattice_lengths_A": [9.309, 5.438, 4.92], "face": "(100)", "cells_in_the_ending": 1, "outer_planes_before_relaxing": "Zn₂N₂, P₂N₂ at 1.5 Å, Zn₂N₂ at 3.0 Å", "on_the_relaxed_bare_face": "each element's outermost atom lies at a depth of 0.0 Å for N, 0.1 Å for Zn and 1.3 Å for P", "hse06_gap_eV": 4.21, "r2scan_rvv10_gap_without_spin_orbit_coupling_eV": 3.13, "spin_orbit_coupling_included": true, "bare_ionisation_energy_eV": 6.09, "bare_electron_affinity_eV": 1.88}, "film": {"formula": "HfO2", "space_group": "Pca2_1", "lattice_lengths_A": [5.223, 5.015, 5.037], "face": "(210)", "cells_in_the_ending": 1, "outer_planes_before_relaxing": "HfO, HfO at 0.3 Å, O₃ at 0.7 Å, O₂ at 1.1 Å", "on_the_relaxed_bare_face": "each element's outermost atom lies at a depth of 0.0 Å for O and 0.7 Å for Hf", "note": "The lattice lengths are the unstrained crystal's, and the bare levels the strained film's.", "hse06_gap_eV": 6.04, "r2scan_rvv10_gap_without_spin_orbit_coupling_eV": 4.95, "spin_orbit_coupling_included": true, "bare_ionisation_energy_eV": 7.6, "bare_electron_affinity_eV": 1.56}, "fit": "1 cell of HfO₂(210) on 2 of Zn₂PN₃(100), with [001] along [001], in 53.5 Å² and 192 atoms; the film is strained by −2.3% and −3.8% in the plane and +2.5% along its normal", "values": {"valence_offset_eV": -1.6, "conduction_offset_eV": 0.23, "work_of_separation_J_per_m2": 1.95, "shortest_distance_across_A": 1.94, "interface_dipole_eV": -0.08, "alignment": "straddling (type I), with the lower conduction edge in Zn₂PN₃ and the higher valence edge in Zn₂PN₃"}, "standard_errors": {}, "definitions": {"valence_offset_eV": "The film's valence edge less the substrate's.", "conduction_offset_eV": "The film's conduction edge less the substrate's.", "work_of_separation_J_per_m2": "The energy to part the interface into two relaxed slabs, with the film still strained.", "shortest_distance_across_A": "The shortest distance between an atom of the substrate and one of the film.", "interface_dipole_eV": "How far joining raises the film's levels against the substrate's, from where a common vacuum level puts them."}, "search": ["the learned potential PET-MAD, with D3's dispersion, relaxed 32 placings, and has a work of separation of 1.97 J/m² for this one", "Zn₂PN₃ ends, before relaxing and in one cell of its face, in Zn₂N₂, P₂N₂ at 1.5 Å, Zn₂N₂ at 3.0 Å", "HfO₂ ends, before relaxing and in one cell of its face, in HfO, HfO at 0.3 Å, O₃ at 0.7 Å, O₂ at 1.1 Å"], "other_endings": [], "bonding": "shortest distance across 1.94 Å (O–Zn, the film's atom first); contacts within 1.17 times their covalent radii and 0.7 Å of both atoms' shortest: O–Zn 7.5 per nm² at 1.94–2.13 Å, Hf–N 5.6 per nm² at 2.39–2.45 Å", "structure": {"cell_A": [[4.92, 0.0, 0.0], [0.0, 10.876, 0.0], [0.0, 0.0, 50.4]], "symbols": "Zn Zn N N P P N N N N Zn Zn Zn Zn N N P P N N N N Zn Zn Zn Zn N N P P N N N N Zn Zn Zn Zn N N P P N N N N Zn Zn Zn Zn N N P P N N N N Zn Zn Zn Zn N N P P N N N N Zn Zn Zn Zn N N P P N N N N Zn Zn Zn Zn N N P P N N N N Zn Zn O Hf Hf O O O O O O Hf Hf O O Hf Hf O O O O O O Hf Hf O O Hf Hf O O O O O O Hf Hf O O Hf Hf O O O O O O Hf Hf O O Hf Hf O O O O O O Hf Hf O O Hf Hf O O O O O O Hf Hf O O Hf Hf O O O O O O Hf Hf O O Hf Hf O O O O O O Hf Hf O", "substrate_atoms": 96, "positions_from_the_learned_potential_A": [[2.55, 3.49, 6.87], [0.09, 1.95, 6.87], [4.45, 3.79, 6.78], [1.99, 1.64, 6.78], [2.39, 0.88, 8.13], [4.85, 4.56, 8.13], [4.11, 0.65, 8.15], [1.65, 4.79, 8.15], [2.0, 1.65, 9.51], [4.46, 3.79, 9.51], [0.0, 1.85, 9.73], [2.47, 3.58, 9.73], [2.46, 0.87, 11.28], [4.92, 4.57, 11.28], [4.45, 1.07, 11.49], [1.99, 4.37, 11.49], [2.4, 3.59, 12.83], [4.86, 1.85, 12.83], [4.1, 3.36, 12.83], [1.64, 2.08, 12.83], [1.99, 4.37, 14.17], [4.45, 1.07, 14.17], [4.92, 4.57, 14.36], [2.46, 0.87, 14.36], [2.46, 3.58, 15.95], [4.92, 1.85, 15.95], [4.45, 3.79, 16.14], [1.99, 1.65, 16.14], [2.4, 0.87, 17.48], [4.86, 4.57, 17.48], [4.1, 0.64, 17.48], [1.64, 4.79, 17.48], [1.98, 1.65, 18.82], [4.43, 3.77, 18.82], [4.91, 1.84, 19.04], [2.44, 3.59, 19.05], [2.44, 0.84, 20.62], [4.89, 4.58, 20.58], [4.41, 1.04, 20.81], [1.97, 4.46, 20.8], [2.33, 3.56, 22.09], [4.89, 1.89, 22.09], [4.05, 3.39, 22.08], [1.61, 2.11, 21.92], [1.8, 4.16, 23.52], [4.77, 1.21, 23.55], [4.74, 4.72, 23.54], [3.22, 0.33, 24.3], [2.55, 8.92, 6.87], [0.09, 7.39, 6.87], [4.45, 9.23, 6.78], [1.99, 7.08, 6.78], [2.39, 6.32, 8.13], [4.85, 10.0, 8.13], [4.11, 6.09, 8.15], [1.65, 10.23, 8.15], [2.0, 7.09, 9.51], [4.46, 9.23, 9.51], [0.0, 7.29, 9.73], [2.47, 9.02, 9.73], [2.46, 6.3, 11.28], [4.92, 10.01, 11.28], [4.45, 6.5, 11.49], [1.99, 9.81, 11.49], [2.4, 9.02, 12.83], [4.86, 7.29, 12.83], [4.1, 8.8, 12.83], [1.64, 7.51, 12.83], [1.99, 9.81, 14.17], [4.45, 6.5, 14.17], [4.92, 10.01, 14.36], [2.46, 6.3, 14.36], [2.46, 9.02, 15.95], [4.92, 7.29, 15.95], [4.45, 9.22, 16.14], [1.99, 7.09, 16.14], [2.4, 6.31, 17.48], [4.86, 10.01, 17.48], [4.1, 6.08, 17.48], [1.64, 10.23, 17.48], [1.99, 7.1, 18.82], [4.45, 9.21, 18.81], [4.92, 7.29, 19.03], [2.46, 9.03, 19.03], [2.46, 6.35, 20.61], [0.03, 10.02, 20.55], [4.46, 6.51, 20.8], [2.0, 9.76, 20.82], [2.48, 9.01, 22.17], [4.84, 7.32, 22.14], [4.19, 8.85, 22.07], [1.65, 7.47, 22.21], [2.22, 9.71, 23.56], [4.26, 6.66, 23.5], [0.36, 10.15, 23.38], [2.27, 6.07, 23.68], [1.97, 0.98, 43.55], [3.18, 2.26, 42.74], [1.29, 7.76, 42.92], [2.32, 6.27, 43.62], [2.51, 9.31, 42.71], [0.03, 9.43, 42.6], [2.01, 3.82, 42.56], [4.5, 3.87, 42.47], [4.52, 7.03, 42.13], [3.3, 5.42, 42.08], [1.28, 10.84, 41.97], [4.53, 1.19, 41.74], [2.04, 7.41, 41.08], [3.73, 8.76, 41.1], [0.91, 3.52, 40.84], [2.13, 1.76, 40.98], [2.27, 5.02, 40.35], [4.72, 5.17, 40.18], [2.42, 10.17, 40.23], [0.01, 10.24, 40.07], [4.25, 2.8, 39.74], [3.65, 0.92, 39.69], [1.11, 6.55, 39.38], [4.31, 7.69, 39.42], [1.72, 3.33, 38.68], [3.55, 4.37, 38.63], [1.15, 10.04, 38.34], [1.84, 8.18, 38.31], [2.4, 0.81, 38.0], [4.83, 0.88, 37.89], [2.37, 5.85, 37.79], [4.86, 5.92, 37.68], [4.24, 9.43, 37.43], [3.6, 7.55, 37.34], [1.16, 2.31, 37.05], [4.21, 3.33, 37.04], [1.75, 10.0, 36.27], [3.62, 0.14, 36.26], [1.14, 5.78, 35.96], [1.78, 3.9, 35.87], [2.4, 7.41, 35.63], [4.83, 7.48, 35.52], [2.37, 1.57, 35.42], [4.86, 1.64, 35.31], [4.24, 5.15, 35.06], [3.6, 3.27, 34.97], [1.16, 8.91, 34.67], [4.21, 9.93, 34.67], [1.75, 5.72, 33.89], [3.62, 6.74, 33.88], [1.14, 1.5, 33.59], [1.78, 10.5, 33.5], [2.4, 3.13, 33.25], [4.83, 3.2, 33.14], [2.37, 8.17, 33.04], [4.86, 8.24, 32.93], [4.24, 0.87, 32.68], [3.6, 9.87, 32.6], [1.16, 4.63, 32.3], [4.21, 5.65, 32.29], [1.75, 1.44, 31.52], [3.62, 2.46, 31.51], [1.14, 8.1, 31.21], [1.78, 6.22, 31.13], [2.4, 9.73, 30.88], [4.83, 9.8, 30.77], [2.37, 3.89, 30.67], [4.86, 3.95, 30.56], [4.25, 7.48, 30.3], [3.61, 5.59, 30.23], [1.13, 0.37, 29.95], [4.17, 1.38, 29.91], [1.8, 8.0, 29.12], [3.6, 9.05, 29.16], [1.13, 3.84, 28.84], [1.72, 1.95, 28.73], [2.43, 5.43, 28.43], [4.87, 5.57, 28.45], [2.33, 10.5, 28.33], [4.79, 10.58, 28.26], [4.21, 3.23, 27.99], [3.54, 1.34, 27.86], [1.24, 6.93, 27.46], [4.43, 8.18, 27.46], [1.8, 3.65, 26.69], [3.66, 4.79, 26.76], [1.01, 10.34, 26.61], [2.02, 8.59, 26.35], [2.32, 0.9, 25.9], [4.85, 1.27, 26.3], [2.44, 6.21, 25.78], [4.9, 6.24, 26.0], [4.6, 9.65, 25.18], [3.75, 7.83, 25.51], [1.01, 2.56, 25.21], [4.29, 3.7, 25.16]], "relaxed_positions_A": [[2.55, 3.49, 6.87], [0.09, 1.95, 6.87], [4.45, 3.79, 6.78], [1.99, 1.64, 6.78], [2.39, 0.88, 8.13], [4.85, 4.56, 8.13], [4.11, 0.65, 8.15], [1.65, 4.79, 8.15], [2.0, 1.65, 9.51], [4.46, 3.79, 9.51], [0.0, 1.85, 9.73], [2.47, 3.58, 9.73], [2.46, 0.87, 11.28], [4.92, 4.57, 11.28], [4.45, 1.07, 11.49], [1.99, 4.37, 11.49], [2.4, 3.59, 12.83], [4.86, 1.85, 12.83], [4.1, 3.36, 12.83], [1.64, 2.08, 12.83], [1.99, 4.37, 14.17], [4.45, 1.07, 14.17], [4.92, 4.57, 14.36], [2.46, 0.87, 14.36], [2.46, 3.58, 15.95], [4.92, 1.85, 15.95], [4.45, 3.79, 16.14], [1.99, 1.65, 16.14], [2.4, 0.87, 17.48], [4.86, 4.57, 17.48], [4.1, 0.64, 17.48], [1.64, 4.79, 17.48], [1.99, 1.65, 18.83], [4.44, 3.78, 18.83], [4.91, 1.84, 19.03], [2.45, 3.59, 19.05], [2.46, 0.83, 20.62], [4.91, 4.58, 20.58], [4.42, 1.04, 20.81], [1.98, 4.45, 20.81], [2.34, 3.54, 22.1], [4.9, 1.88, 22.1], [4.05, 3.37, 22.09], [1.62, 2.09, 21.92], [1.81, 4.14, 23.53], [4.78, 1.2, 23.56], [4.75, 4.72, 23.54], [3.22, 0.33, 24.29], [2.55, 8.92, 6.87], [0.09, 7.39, 6.87], [4.45, 9.23, 6.78], [1.99, 7.08, 6.78], [2.39, 6.32, 8.13], [4.85, 10.0, 8.13], [4.11, 6.09, 8.15], [1.65, 10.23, 8.15], [2.0, 7.09, 9.51], [4.46, 9.23, 9.51], [0.0, 7.29, 9.73], [2.47, 9.02, 9.73], [2.46, 6.3, 11.28], [4.92, 10.01, 11.28], [4.45, 6.5, 11.49], [1.99, 9.81, 11.49], [2.4, 9.02, 12.83], [4.86, 7.29, 12.83], [4.1, 8.8, 12.83], [1.64, 7.51, 12.83], [1.99, 9.81, 14.17], [4.45, 6.5, 14.17], [4.92, 10.01, 14.36], [2.46, 6.3, 14.36], [2.46, 9.02, 15.95], [4.92, 7.29, 15.95], [4.45, 9.22, 16.14], [1.99, 7.09, 16.14], [2.4, 6.31, 17.48], [4.86, 10.01, 17.48], [4.1, 6.08, 17.48], [1.64, 10.23, 17.48], [1.99, 7.1, 18.83], [4.45, 9.21, 18.82], [4.93, 7.28, 19.02], [2.47, 9.03, 19.02], [2.47, 6.34, 20.61], [0.04, 10.02, 20.55], [4.46, 6.51, 20.8], [2.0, 9.76, 20.83], [2.49, 9.0, 22.18], [4.85, 7.32, 22.13], [4.2, 8.85, 22.07], [1.65, 7.46, 22.21], [2.23, 9.67, 23.59], [4.27, 6.66, 23.51], [0.37, 10.13, 23.38], [2.28, 6.06, 23.67], [1.96, 1.0, 43.55], [3.18, 2.27, 42.74], [1.28, 7.77, 42.91], [2.32, 6.29, 43.62], [2.51, 9.32, 42.71], [0.03, 9.44, 42.6], [2.01, 3.83, 42.56], [4.5, 3.89, 42.46], [4.51, 7.05, 42.13], [3.29, 5.43, 42.08], [1.28, 10.85, 41.97], [4.53, 1.21, 41.74], [2.04, 7.43, 41.07], [3.73, 8.77, 41.09], [0.91, 3.53, 40.83], [2.13, 1.77, 40.98], [2.27, 5.04, 40.34], [4.72, 5.19, 40.18], [2.42, 10.18, 40.22], [0.01, 10.26, 40.06], [4.25, 2.81, 39.73], [3.65, 0.93, 39.69], [1.11, 6.57, 39.38], [4.31, 7.71, 39.42], [1.72, 3.34, 38.67], [3.54, 4.38, 38.62], [1.15, 10.05, 38.34], [1.83, 8.19, 38.3], [2.39, 0.82, 38.0], [4.83, 0.89, 37.88], [2.37, 5.86, 37.79], [4.85, 5.93, 37.68], [4.24, 9.44, 37.43], [3.6, 7.57, 37.34], [1.16, 2.33, 37.04], [4.21, 3.34, 37.04], [1.75, 10.01, 36.26], [3.61, 0.16, 36.25], [1.14, 5.79, 35.96], [1.78, 3.91, 35.87], [2.39, 7.42, 35.62], [4.83, 7.49, 35.51], [2.37, 1.58, 35.41], [4.85, 1.66, 35.3], [4.24, 5.17, 35.05], [3.6, 3.29, 34.97], [1.16, 8.92, 34.67], [4.21, 9.94, 34.66], [1.75, 5.73, 33.89], [3.61, 6.75, 33.88], [1.14, 1.51, 33.58], [1.78, 10.51, 33.49], [2.39, 3.14, 33.25], [4.83, 3.21, 33.14], [2.37, 8.18, 33.04], [4.85, 8.25, 32.93], [4.24, 0.89, 32.68], [3.6, 9.89, 32.59], [1.16, 4.65, 32.3], [4.21, 5.66, 32.29], [1.75, 1.45, 31.51], [3.61, 2.47, 31.51], [1.14, 8.11, 31.21], [1.78, 6.23, 31.12], [2.39, 9.74, 30.87], [4.83, 9.81, 30.76], [2.37, 3.9, 30.67], [4.86, 3.97, 30.56], [4.23, 7.49, 30.31], [3.61, 5.61, 30.21], [1.14, 0.38, 29.94], [4.16, 1.38, 29.91], [1.77, 8.05, 29.13], [3.6, 9.06, 29.15], [1.14, 3.86, 28.83], [1.7, 1.96, 28.72], [2.43, 5.47, 28.44], [4.88, 5.6, 28.45], [2.34, 10.52, 28.33], [4.79, 10.59, 28.25], [4.19, 3.27, 28.01], [3.54, 1.37, 27.86], [1.23, 6.96, 27.46], [4.39, 8.17, 27.47], [1.78, 3.69, 26.7], [3.66, 4.82, 26.75], [1.02, 10.38, 26.61], [2.0, 8.62, 26.36], [2.33, 0.95, 25.9], [4.86, 1.31, 26.32], [2.44, 6.23, 25.79], [4.9, 6.28, 25.99], [4.6, 9.69, 25.21], [3.73, 7.87, 25.49], [1.03, 2.6, 25.21], [4.29, 3.71, 25.18]], "largest_force_eV_per_A": 0.019}, "notes_on_the_results": {"warnings": ["In the slab of HfO₂, the elements' potentials have shifted from the bulk's by amounts that differ by 0.34 eV, and their mean places its edges."]}, "run_times": ["structure search with the learned potential PET-MAD and D3 (192 atoms): 675 s on 16 vCPUs (AMD EPYC).", "r²SCAN+rVV10 potentials and edges of a bulk crystal in our DFT code, 2 runs (12 atoms): 5 to 10 s each on 16 vCPUs (AMD EPYC, Intel Xeon).", "HSE06 band edges of a bulk crystal in our DFT code, 2 runs (12 atoms): 9 to 11 s each on 16 vCPUs (AMD EPYC).", "r²SCAN+rVV10 relaxation of a slab in our DFT code, 3 runs (96 to 192 atoms): 145 to 779 s each on 16 vCPUs (Intel Xeon).", "r²SCAN+rVV10 single point of a slab in our DFT code, 3 runs (96 to 192 atoms): 51 to 277 s each on 16 vCPUs (Intel Xeon)."]}